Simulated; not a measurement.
{"material": "P-43m Cu₃NbS₄(110) on Pnma YCrO₃(001)", "family": "junctions of semiconductors and insulators", "design": {"substrate": "YCrO3", "film": "Cu3NbS4", "fit": 1}, "method": "One abrupt interface between two stoichiometric slabs in vacuum, at 0 K, with the film strained to the substrate. Indices are on the axes of each space group's standard setting. Each crystal was relaxed beforehand in r²SCAN+rVV10 in VASP. The learned potential PET-MAD ranked its faces and endings, and with D3 chose the arrangement, and but for magnetic metals and some other magnets set the film's thinning and inner displacements and each slab's far face, which DFT holds as they are. r²SCAN+rVV10 in our DFT code (PAW, 480 eV, dipole correction) relaxed up to 6 Å on each side of the interface, and the same atoms of each slab alone, for up to three pairs of endings. The values are those of the pair with the highest work of separation less the cost of its two cuts, which is the potential's less what the bare slabs gain in DFT. That pair's bare film is then compared, by its shape, with a table, made once beforehand, of the substrates that this library's calculations relaxed for the same cut of its face. Here the most like of them lies clearly above the lowest in a cell that tiles this one, of those with no more paired anions. So the film is also started from that lowest slab, strained to fit, and relaxed and run in the same way as the search's. It ends 0.23 J/m² lower, so the work of separation, the film's bare levels and the dipole are that film's. The field that carries the film's band edges to the interface in the joined cell is still fitted with the search's own film. Band edges are those of the unstrained bulk crystals in HSE06, plus any spin–orbit shift, lined up by the atoms' potentials in each slab's middle, and followed to the interface along any field there. The spin–orbit shifts of Cu₃NbS₄ are from r²SCAN in VASP.", "check_against_measurements": {"summary": "The valence offsets were compared with published measurements on 103 pairs, whatever face was measured, and the conduction offsets on 40, many of them derived from measured gaps. They were 0.91 and 0.93 eV off (root mean square). Half of the valence offsets were within 0.38 eV, but 19 missed by over 1 eV, and the worst by 3.9 eV. Sorted afterwards, those with a face that is said to be made neutral by a partly filled plane, or with a warning of a field, did no better than predicting no change, and those with a gap of over 6 eV were about 1.2 eV off. The work and the dipole are unchecked. About a fifth of the library was added after this comparison: most of its magnets, ordered alloys and semimetals, every crystal of over 24 atoms, and those with Pr, Nd or a noble gas.", "properties": {"valence offset": {"bar": "missed, with a mean error in a change of 0.92 eV, against a bar of 0.35 and 1.76 for predicting no change", "least_change_taken_as_resolved": "0.95 eV"}, "conduction offset": {"bar": "missed, with a mean error in a change of 0.70 eV, against a bar of 0.35 and 1.42 for predicting no change", "least_change_taken_as_resolved": "0.95 eV"}}}, "warnings": ["HSE06 can miss a magnet's gap by over 1 eV. It makes those of iron(III)'s and chromium(III)'s oxides too wide, and those of manganese(II)'s compounds too narrow.", "Nothing tests how far the two crystals would react in time, or whether this interface could be grown. Other faces, endings or oxygen contents can give very different values."], "caution": "Some of these results are doubtful; see the notes after them.", "substrate": {"formula": "YCrO3", "space_group": "Pnma", "lattice_lengths_A": [5.527, 7.524, 5.227], "face": "(001)", "cells_in_the_ending": 1, "outer_planes_before_relaxing": "O₂, O at 0.5 Å, Y₂Cr₂ at 1.0 Å, O at 1.6 Å", "on_the_relaxed_bare_face": "each element's outermost atom lies at a depth of 0.0 Å for O, 0.8 Å for Y and 0.9 Å for Cr", "space_group_note": "The group is that without the spins. The cell was relaxed in a magnetic order of lower symmetry.", "hse06_gap_eV": 4.43, "r2scan_rvv10_gap_without_spin_orbit_coupling_eV": 2.53, "spin_orbit_coupling_included": false, "bare_ionisation_energy_eV": 6.21, "bare_electron_affinity_eV": 1.77}, "film": {"formula": "Cu3NbS4", "space_group": "P-43m", "lattice_lengths_A": [5.448, 5.448, 5.448], "face": "(110)", "cells_in_the_ending": 1, "outer_planes_before_relaxing": "CuS, CuNbS₂ at 1.9 Å (the cut goes through a plane of Cu₂S₂, and leaves it partly filled, with CuS)", "on_the_relaxed_bare_face": "each element's outermost atom lies at a depth of 0.0 Å for S, 1.7 Å for Nb and 1.9 Å for Cu", "note": "The lattice lengths are the unstrained crystal's, and the bare levels the strained film's.", "hse06_gap_eV": 2.58, "r2scan_rvv10_gap_without_spin_orbit_coupling_eV": 1.81, "spin_orbit_coupling_included": true, "bare_ionisation_energy_eV": 7.53, "bare_electron_affinity_eV": 4.95}, "fit": "1 cell of Cu₃NbS₄(110) on 1 of YCrO₃(001), with [001] along [100], in 41.6 Å² and 110 atoms; the film is strained by +1.5% and −2.3% in the plane and +0.9% along its normal", "values": {"valence_offset_eV": 0.87, "conduction_offset_eV": -0.99, "work_of_separation_J_per_m2": 1.15, "shortest_distance_across_A": 1.9, "interface_dipole_eV": 2.19, "alignment": "straddling (type I), with the lower conduction edge in Cu₃NbS₄ and the higher valence edge in Cu₃NbS₄"}, "standard_errors": {}, "definitions": {"valence_offset_eV": "The film's valence edge less the substrate's.", "conduction_offset_eV": "The film's conduction edge less the substrate's.", "work_of_separation_J_per_m2": "The energy to part the interface into two relaxed slabs, with the film still strained.", "shortest_distance_across_A": "The shortest distance between an atom of the substrate and one of the film.", "interface_dipole_eV": "How far joining raises the film's levels against the substrate's, from where a common vacuum level puts them."}, "search": ["the learned potential PET-MAD, with D3's dispersion, relaxed 32 placings, and has a work of separation of 1.34 J/m² for this one, against its own bare slabs", "YCrO₃ ends, before relaxing and in one cell of its face, in O₂, O at 0.5 Å, Y₂Cr₂ at 1.0 Å, O at 1.6 Å", "Cu₃NbS₄ ends, before relaxing and in one cell of its face, in CuS, CuNbS₂ at 1.9 Å (the cut goes through a plane of Cu₂S₂, and leaves it partly filled, with CuS)", "the potential has no spin, and was given Ga in place of Cr"], "other_endings": [], "bonding": "shortest distance across 1.90 Å (Cu–O, the film's atom first); contacts within 1.17 times their covalent radii and 0.7 Å of both atoms' shortest: Cu–O 2.4 per nm² at 1.90 Å, Nb–O 2.4 per nm² at 2.22 Å, S–Cr 2.4 per nm² at 2.41 Å, S–Y 4.8 per nm² at 2.80–3.02 Å", "magnetism": ["bulk YCrO₃ is antiferromagnetic, with 2.8 µB on Cr, which came lowest from 4 collinear starts in VASP's r²SCAN before it was relaxed, by 7 meV for each magnetic atom; longer and non-collinear orders weren't tried, and the real crystal's may differ", "in our DFT code's spheres, which differ from VASP's, its magnetic atoms nearest the interface have 2.2 to 2.3 µB on Cr, against 2.2 µB on Cr at the bare face; inside the slab they have 2.3 µB on Cr", "YCrO₃'s cells are counted as magnetic ones, and its slab's moments needn't cancel", "YCrO₃'s edges leave out spin–orbit coupling", "with spins started as in the bulk, the joined cell has 0.0 µB, and its parts 0.0"], "moments_of_the_structures_atoms_bohr_magnetons": [-0.03, 0.03, -0.0, -0.0, 2.25, -2.25, 0.0, -0.0, 0.0, -0.0, 0.0, -0.0, -0.0, 0.0, -2.32, 2.32, -0.0, 0.0, 0.0, -0.0, -0.0, 0.0, -0.0, -0.0, 2.33, -2.33, 0.0, -0.0, 0.0, -0.0, -0.0, 0.0, -0.0, 0.0, -2.33, 2.33, 0.0, -0.0, 0.0, 0.0, 0.0, -0.0, 0.0, -0.0, 2.33, -2.33, -0.0, 0.0, -0.0, 0.0, 0.0, 0.0, 0.0, -0.0, -2.32, 2.31, -0.0, 0.0, -0.0, 0.0, -0.01, -0.0, -0.01, -0.0, 2.3, -2.24, -0.0, 0.0, -0.01, 0.0, -0.0, 0.0, 0.0, 0.0, 0.0, 0.0, -0.0, 0.0, 0.0, 0.0, 0.0, 0.0, -0.0, 0.0, 0.0, 0.0, 0.0, 0.0, 0.0, 0.0, 0.0, 0.0, 0.0, 0.0, 0.0, 0.0, 0.0, -0.0, 0.0, 0.0, -0.0, 0.0, 0.0, 0.0, -0.0, 0.0, 0.0, 0.0, -0.02, 0.01], "structure": {"cell_A": [[5.527, 0.0, 0.0], [0.0, 7.524, 0.0], [0.0, 0.0, 50.4]], "symbols": "O O O Y Cr Cr Y O O O O O O Y Cr Cr Y O O O O O O Y Cr Cr Y O O O O O O Y Cr Cr Y O O O O O O Y Cr Cr Y O O O O O O Y Cr Cr Y O O O O O O Y Cr Cr Y O O O Cu S Cu Nb S S S Cu Cu S Cu Nb S S S Cu Cu S Cu Nb S S S Cu Cu S Cu Nb S S S Cu Cu S Cu Nb S S S Cu", "substrate_atoms": 70, "positions_from_the_learned_potential_A": [[1.85, 3.59, 6.51], [1.85, 0.17, 6.52], [0.12, 5.64, 6.92], [2.95, 1.88, 7.3], [0.18, 7.49, 7.42], [0.18, 3.79, 7.42], [2.45, 5.64, 7.32], [5.23, 1.88, 7.59], [3.91, 4.14, 8.37], [3.91, 7.14, 8.37], [1.08, 4.11, 9.09], [1.08, 7.18, 9.09], [2.55, 1.88, 9.45], [5.15, 5.64, 9.86], [2.78, 7.52, 10.0], [2.78, 3.77, 10.0], [0.35, 1.88, 10.08], [2.97, 5.64, 10.55], [4.42, 3.33, 11.03], [4.43, 0.43, 11.03], [1.67, 3.35, 11.61], [1.67, 0.41, 11.61], [0.2, 5.64, 12.06], [3.14, 1.88, 12.52], [0.0, 0.0, 12.62], [0.0, 3.76, 12.62], [2.39, 5.64, 12.72], [5.33, 1.88, 13.18], [3.86, 4.17, 13.63], [3.86, 7.12, 13.63], [1.1, 4.17, 14.23], [1.1, 7.12, 14.23], [2.57, 1.88, 14.68], [5.15, 5.64, 15.14], [2.76, 0.0, 15.23], [2.76, 3.76, 15.23], [0.38, 1.88, 15.33], [2.96, 5.64, 15.79], [4.43, 3.35, 16.24], [4.43, 0.41, 16.24], [1.67, 3.35, 16.84], [1.67, 0.41, 16.84], [0.2, 5.64, 17.29], [3.14, 1.88, 17.75], [0.0, 0.0, 17.85], [0.0, 3.76, 17.85], [2.39, 5.64, 17.94], [5.33, 1.88, 18.4], [3.84, 4.16, 18.83], [3.84, 7.13, 18.86], [1.1, 4.16, 19.46], [1.09, 7.13, 19.47], [2.54, 1.87, 19.93], [5.14, 5.64, 20.32], [2.77, 0.03, 20.5], [2.75, 3.73, 20.47], [0.36, 1.82, 20.57], [2.94, 5.64, 20.98], [4.47, 3.38, 21.31], [4.47, 0.29, 21.43], [1.7, 3.38, 22.21], [1.71, 0.39, 22.2], [0.22, 5.61, 22.51], [3.02, 1.93, 23.46], [5.43, 0.02, 23.08], [5.4, 3.73, 22.91], [2.47, 5.71, 23.09], [5.31, 1.91, 23.55], [3.81, 4.09, 23.94], [3.71, 7.37, 24.16], [4.6, 5.5, 43.42], [0.3, 7.27, 43.89], [1.62, 0.06, 41.98], [4.38, 0.14, 42.08], [3.03, 5.72, 41.87], [2.99, 1.94, 42.02], [0.17, 0.19, 40.17], [4.28, 2.03, 40.1], [4.4, 5.83, 40.02], [0.2, 3.9, 40.0], [1.62, 3.89, 38.12], [4.39, 3.9, 38.12], [3.03, 2.03, 38.12], [3.02, 5.76, 38.12], [0.2, 3.9, 36.24], [4.35, 5.78, 36.18], [4.36, 2.02, 36.18], [0.2, 0.13, 36.12], [1.62, 0.13, 34.24], [4.39, 0.14, 34.24], [3.03, 5.79, 34.23], [3.02, 2.0, 34.24], [0.2, 0.14, 32.35], [4.35, 2.01, 32.3], [4.36, 5.78, 32.29], [0.2, 3.9, 32.24], [1.62, 3.89, 30.35], [4.39, 3.9, 30.35], [3.03, 2.03, 30.35], [3.02, 5.76, 30.35], [0.22, 3.96, 28.47], [4.55, 5.97, 28.61], [4.22, 2.11, 28.23], [0.09, 0.36, 28.33], [1.67, 0.13, 26.82], [4.34, 0.01, 26.27], [3.05, 5.77, 26.97], [2.94, 1.95, 26.35], [0.71, 6.49, 25.15], [4.53, 5.02, 25.46]], "relaxed_positions_A": [[1.85, 3.59, 6.51], [1.85, 0.17, 6.52], [0.12, 5.64, 6.92], [2.95, 1.88, 7.3], [0.18, 7.49, 7.42], [0.18, 3.79, 7.42], [2.45, 5.64, 7.32], [5.23, 1.88, 7.59], [3.91, 4.14, 8.37], [3.91, 7.14, 8.37], [1.08, 4.11, 9.09], [1.08, 7.18, 9.09], [2.55, 1.88, 9.45], [5.15, 5.64, 9.86], [2.78, 7.52, 10.0], [2.78, 3.77, 10.0], [0.35, 1.88, 10.08], [2.97, 5.64, 10.55], [4.42, 3.33, 11.03], [4.43, 0.43, 11.03], [1.67, 3.35, 11.61], [1.67, 0.41, 11.61], [0.2, 5.64, 12.06], [3.14, 1.88, 12.52], [0.0, 0.0, 12.62], [0.0, 3.76, 12.62], [2.39, 5.64, 12.72], [5.33, 1.88, 13.18], [3.86, 4.17, 13.63], [3.86, 7.12, 13.63], [1.1, 4.17, 14.23], [1.1, 7.12, 14.23], [2.57, 1.88, 14.68], [5.15, 5.64, 15.14], [2.76, 0.0, 15.23], [2.76, 3.76, 15.23], [0.38, 1.88, 15.33], [2.96, 5.64, 15.79], [4.43, 3.35, 16.24], [4.43, 0.41, 16.24], [1.67, 3.35, 16.84], [1.67, 0.41, 16.84], [0.2, 5.64, 17.29], [3.14, 1.88, 17.75], [0.0, 0.0, 17.85], [0.0, 3.76, 17.85], [2.39, 5.64, 17.94], [5.33, 1.88, 18.4], [3.85, 4.16, 18.83], [3.85, 7.14, 18.85], [1.11, 4.17, 19.44], [1.1, 7.14, 19.46], [2.56, 1.88, 19.91], [5.15, 5.64, 20.32], [2.77, 0.02, 20.47], [2.76, 3.74, 20.46], [0.38, 1.84, 20.58], [2.96, 5.64, 20.94], [4.48, 3.4, 21.36], [4.43, 0.37, 21.44], [1.69, 3.38, 22.13], [1.69, 0.37, 22.13], [0.2, 5.63, 22.46], [3.08, 1.89, 23.27], [5.43, -0.02, 23.07], [5.42, 3.72, 22.95], [2.47, 5.7, 23.04], [5.34, 1.88, 23.51], [3.76, 4.05, 23.9], [3.72, 7.35, 24.1], [4.6, 5.51, 43.38], [0.3, 7.28, 43.85], [1.61, 0.07, 41.95], [4.38, 0.15, 42.04], [3.02, 5.73, 41.83], [2.98, 1.95, 41.98], [0.17, 0.2, 40.14], [4.28, 2.04, 40.07], [4.4, 5.84, 39.98], [0.2, 3.92, 39.96], [1.61, 3.9, 38.09], [4.38, 3.91, 38.09], [3.03, 2.04, 38.08], [3.02, 5.77, 38.09], [0.2, 3.91, 36.2], [4.35, 5.79, 36.14], [4.35, 2.03, 36.14], [0.2, 0.15, 36.08], [1.61, 0.14, 34.2], [4.38, 0.15, 34.2], [3.03, 5.8, 34.2], [3.02, 2.01, 34.2], [0.2, 0.15, 32.32], [4.35, 2.03, 32.26], [4.35, 5.79, 32.25], [0.2, 3.91, 32.2], [1.61, 3.9, 30.32], [4.38, 3.91, 30.32], [3.03, 2.04, 30.31], [3.02, 5.77, 30.32], [0.21, 3.95, 28.44], [4.51, 5.97, 28.55], [4.23, 2.11, 28.19], [0.11, 0.35, 28.29], [1.72, 0.12, 26.8], [4.36, 0.01, 26.22], [3.08, 5.73, 26.87], [2.95, 1.94, 26.29], [0.72, 6.47, 25.09], [4.58, 4.97, 25.35]], "largest_force_eV_per_A": 0.107}, "notes_on_the_results": {"warnings": ["Cu₃NbS₄'s bare levels, and so the dipole, are those of its partly filled plane, and may be far from a real surface's. So may the line-up, where the crystals hardly bond.", "The joined cell has rearranged, moving an atom of S in Cu₃NbS₄ by 1.4 Å, and another search could end elsewhere.", "Alone, the slab of Cu₃NbS₄ has rearranged, moving an atom of Cu by 4.1 Å. Its bare levels are that slab's, and the work is measured against it.", "The joined cell is the search's own, and wasn't started again from the lower bare film, so it may not be the lowest. A lower one would have a higher work, and could have another line-up and dipole.", "The comparison with measurements had each search's own bare slabs and joined cell, so it doesn't test a work that is found this way."]}, "run_times": ["structure search with the learned potential PET-MAD and D3 (110 atoms): 255 s on 16 vCPUs (AMD EPYC).", "r²SCAN+rVV10 potentials and edges of a bulk crystal in our DFT code, 2 runs (8 to 20 atoms): 8 to 12 s each on 16 vCPUs (AMD EPYC, Intel Xeon).", "HSE06 band edges of a bulk crystal in our DFT code, 2 runs (8 to 20 atoms): 19 to 28 s each on 16 vCPUs (AMD EPYC).", "r²SCAN+rVV10 relaxation of a slab in our DFT code, 3 runs (40 to 110 atoms): 53 to 2,505 s each on 16 vCPUs (Intel Xeon).", "r²SCAN+rVV10 single point of a slab in our DFT code, 3 runs (40 to 110 atoms): 42 to 904 s each on 16 vCPUs (Intel Xeon).", "r²SCAN+rVV10 relaxation of the film that starts from the table's slab in our DFT code (40 atoms): 94 s on 16 vCPUs (Intel Xeon).", "r²SCAN+rVV10 single point of the film that starts from the table's slab in our DFT code (40 atoms): 38 s on 16 vCPUs (Intel Xeon).", "HSE06 band edges of YCrO₃, at listed points and over the zone, in our DFT code (20 atoms): 31 s on 16 vCPUs (AMD EPYC).", "HSE06 band edges of Cu₃NbS₄, at listed points and over the zone, in our DFT code (8 atoms): 17 s on 16 vCPUs (AMD EPYC)."]}